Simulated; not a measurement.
{"material": "P-43m Cu₃TaS₄(110) on Fdd2 Sr₃P₄(010)", "family": "junctions of semiconductors and insulators", "design": {"substrate": "Sr3P4", "film": "Cu3TaS4", "fit": 1}, "method": "One abrupt interface between two stoichiometric slabs in vacuum, at 0 K, with the film strained to the substrate. Indices are on the axes of each space group's standard setting. Each crystal was relaxed beforehand in r²SCAN+rVV10 in VASP. The learned potential PET-MAD ranked its faces and endings, and with D3 chose the arrangement, and but for magnetic metals and some other magnets set the film's thinning and inner displacements and each slab's far face, which DFT holds as they are. r²SCAN+rVV10 in our DFT code (PAW, 480 eV, dipole correction) relaxed up to 6 Å on each side of the interface, and the same atoms of each slab alone, for up to three pairs of endings. The values are those of the pair with the highest work of separation less the cost of its two cuts, which is the potential's less what the bare slabs gain in DFT. Band edges are those of the unstrained bulk crystals in HSE06, plus any spin–orbit shift from r²SCAN in VASP, lined up by the atoms' potentials in each slab's middle, and followed to the interface along any field there.", "check_against_measurements": {"summary": "The valence offsets were compared with published measurements on 103 pairs, whatever face was measured, and the conduction offsets on 40, many of them derived from measured gaps. They were 0.91 and 0.93 eV off (root mean square). Half of the valence offsets were within 0.38 eV, but 19 missed by over 1 eV, and the worst by 3.9 eV. Sorted afterwards, those with a face that is said to be made neutral by a partly filled plane, or with a warning of a field, did no better than predicting no change, and those with a gap of over 6 eV were about 1.2 eV off. The work and the dipole are unchecked. About a fifth of the library was added after this comparison: most of its magnets, ordered alloys and semimetals, every crystal of over 24 atoms, and those with Pr, Nd or a noble gas.", "properties": {"valence offset": {"bar": "missed, with a mean error in a change of 0.92 eV, against a bar of 0.35 and 1.76 for predicting no change", "least_change_taken_as_resolved": "0.95 eV"}, "conduction offset": {"bar": "missed, with a mean error in a change of 0.70 eV, against a bar of 0.35 and 1.42 for predicting no change", "least_change_taken_as_resolved": "0.95 eV"}}}, "known_limit": "Our DFT code often warns that a k-mesh, which is shifted off Γ, lacks the crystal's symmetry. For 107 bulk crystals with that warning, the HSE06 gaps were within 0.1 eV of VASP's. Its effect on the slabs is untested.", "warnings": ["Nothing tests how far the two crystals would react in time, or whether this interface could be grown. Other faces, endings or oxygen contents can give very different values."], "caution": "Some of these results are doubtful; see the notes after them.", "substrate": {"formula": "Sr3P4", "space_group": "Fdd2", "lattice_lengths_A": [14.271, 17.356, 5.837], "face": "(010)", "cells_in_the_ending": 1, "outer_planes_before_relaxing": "SrP, SrP₂ at 1.4 Å, SrP at 2.8 Å", "on_the_relaxed_bare_face": "each element's outermost atom lies at a depth of 0.0 Å for Sr and 0.0 Å for P", "hse06_gap_eV": 1.5, "r2scan_rvv10_gap_without_spin_orbit_coupling_eV": 1.08, "spin_orbit_coupling_included": true, "bare_ionisation_energy_eV": 3.76, "bare_electron_affinity_eV": 2.26}, "film": {"formula": "Cu3TaS4", "space_group": "P-43m", "lattice_lengths_A": [5.448, 5.448, 5.448], "face": "(110)", "cells_in_the_ending": 1, "outer_planes_before_relaxing": "CuS, CuTaS₂ at 1.9 Å (the cut goes through a plane of Cu₂S₂, and leaves it partly filled, with CuS)", "on_the_relaxed_bare_face": "each element's outermost atom lies at a depth of 0.0 Å for S, 0.4 Å for Cu and 1.8 Å for Ta", "note": "The lattice lengths are the unstrained crystal's, and the bare levels the strained film's.", "hse06_gap_eV": 2.85, "r2scan_rvv10_gap_without_spin_orbit_coupling_eV": 2.06, "spin_orbit_coupling_included": true, "bare_ionisation_energy_eV": 6.08, "bare_electron_affinity_eV": 3.24}, "fit": "3 cells of Cu₃TaS₄(110) on 3 of Sr₃P₄(010), with [1-10] along [101], in 125.0 Å² and 246 atoms; the film is strained by +3.0% and −3.7% in the plane and +0.5% along its normal", "values": {"valence_offset_eV": -1.47, "conduction_offset_eV": -0.12, "work_of_separation_J_per_m2": 1.03, "shortest_distance_across_A": 2.14, "interface_dipole_eV": 0.86, "alignment": "between types I and II, as the two conduction edges are nearly level"}, "standard_errors": {}, "definitions": {"valence_offset_eV": "The film's valence edge less the substrate's.", "conduction_offset_eV": "The film's conduction edge less the substrate's.", "work_of_separation_J_per_m2": "The energy to part the interface into two relaxed slabs, with the film still strained.", "shortest_distance_across_A": "The shortest distance between an atom of the substrate and one of the film.", "interface_dipole_eV": "How far joining raises the film's levels against the substrate's, from where a common vacuum level puts them."}, "search": ["the learned potential PET-MAD, with D3's dispersion, relaxed 32 placings, and has a work of separation of 1.13 J/m² for this one", "Sr₃P₄ ends, before relaxing and in one cell of its face, in SrP, SrP₂ at 1.4 Å, SrP at 2.8 Å", "Cu₃TaS₄ ends, before relaxing and in one cell of its face, in CuS, CuTaS₂ at 1.9 Å (the cut goes through a plane of Cu₂S₂, and leaves it partly filled, with CuS)"], "other_endings": [], "bonding": "shortest distance across 2.14 Å (Cu–P, the film's atom first); contacts within 1.17 times their covalent radii and 0.7 Å of both atoms' shortest: Cu–P 1.6 per nm² at 2.14–2.28 Å, Ta–P 0.8 per nm² at 2.63 Å, S–Sr 6.4 per nm² at 2.97–3.24 Å, Ta–Sr 0.8 per nm² at 3.53 Å, Cu–Sr 0.8 per nm² at 3.63 Å", "structure": {"cell_A": [[2.919, 7.136, 0.0], [-14.593, 7.136, 0.0], [0.0, 0.0, 60.48]], "symbols": "Sr P P Sr P P Sr Sr P P Sr P P Sr Sr P P Sr P P Sr Sr P P Sr P P Sr Sr P P Sr P P Sr Sr P P Sr P P Sr Sr P P Sr P P Sr Sr P P Sr P P Sr Sr P P Sr P P Sr Sr P P Sr P P Sr Sr P P Sr P P Sr Sr P P Sr P P Sr Sr P P Sr P P Sr Sr P P Sr P P Sr Sr P P Sr P P Sr Sr P P Sr P P Sr Sr P P Sr P P Sr Sr P P Sr P P Sr Cu S Cu Ta S S S Cu Cu S Cu Ta S S S Cu Cu S Cu Ta S S S Cu Cu S Cu Ta S S S Cu Cu S Cu Ta S S S Cu Cu S Cu Ta S S S Cu Cu S Cu Ta S S S Cu Cu S Cu Ta S S S Cu Cu S Cu Ta S S S Cu Cu S Cu Ta S S S Cu Cu S Cu Ta S S S Cu Cu S Cu Ta S S S Cu Cu S Cu Ta S S S Cu Cu S Cu Ta S S S Cu Cu S Cu Ta S S S Cu", "substrate_atoms": 126, "positions_from_the_learned_potential_A": [[-8.87, 7.34, 7.87], [-5.95, 8.42, 7.85], [-7.28, 9.61, 9.16], [-4.4, 10.61, 9.35], [-7.27, 11.88, 9.07], [-8.82, 5.84, 10.5], [-11.71, 7.07, 10.61], [-7.28, 10.68, 12.1], [-4.42, 9.38, 12.2], [-5.85, 8.29, 13.51], [-2.94, 7.14, 13.53], [-11.68, 5.98, 13.55], [-7.35, 12.01, 14.87], [-10.21, 10.74, 14.95], [-5.83, 7.17, 16.45], [-8.81, 8.44, 16.54], [-4.39, 9.55, 17.85], [-7.32, 10.7, 17.87], [-10.22, 11.85, 17.89], [-11.73, 5.83, 19.21], [-8.75, 7.1, 19.29], [-4.37, 10.67, 20.79], [-7.35, 9.39, 20.88], [-8.76, 8.29, 22.19], [-5.86, 7.14, 22.21], [-8.76, 5.98, 22.23], [-10.27, 12.01, 23.55], [-7.29, 10.74, 23.63], [-8.75, 7.17, 25.13], [-5.89, 8.44, 25.21], [-7.31, 9.55, 26.53], [-4.4, 10.7, 26.55], [-7.31, 11.85, 26.57], [-8.8, 5.81, 27.87], [-11.67, 7.13, 27.97], [-7.33, 10.52, 29.34], [-4.35, 9.4, 29.66], [-5.85, 8.38, 31.0], [-2.87, 7.54, 31.65], [-11.81, 5.96, 30.77], [-7.59, 11.67, 31.87], [-10.42, 10.76, 32.56], [-0.11, 0.2, 7.87], [-11.78, 8.42, 7.85], [-13.12, 9.61, 9.16], [-10.24, 10.61, 9.35], [1.49, 4.75, 9.07], [-11.74, 12.97, 10.5], [-0.03, 7.07, 10.61], [-13.12, 10.68, 12.1], [-10.26, 9.38, 12.2], [-11.68, 8.29, 13.51], [-8.78, 7.14, 13.53], [-0.01, 5.98, 13.55], [1.4, 4.88, 14.87], [-1.45, 3.6, 14.95], [-11.67, 7.17, 16.45], [-0.06, 1.31, 16.54], [-10.22, 9.55, 17.85], [1.44, 3.57, 17.87], [-1.47, 4.72, 17.89], [-0.06, 5.83, 19.21], [-11.67, 14.24, 19.29], [-10.21, 10.67, 20.79], [-13.19, 9.39, 20.88], [-0.01, 1.15, 22.19], [-11.7, 7.14, 22.21], [-11.68, 13.12, 22.23], [-1.51, 4.88, 23.55], [1.47, 3.6, 23.63], [0.01, 0.03, 25.13], [-11.73, 8.44, 25.21], [-13.14, 9.55, 26.53], [-10.24, 10.7, 26.55], [1.45, 4.72, 26.57], [-11.74, 12.96, 27.88], [-0.06, 7.15, 28.02], [-13.1, 10.75, 29.57], [-10.28, 9.4, 29.6], [-11.65, 8.28, 30.92], [-8.82, 6.99, 30.72], [-0.04, 6.2, 30.93], [1.36, 5.23, 32.38], [-1.49, 3.83, 32.26], [-3.03, 7.34, 7.87], [-0.11, 8.42, 7.85], [-4.36, 2.48, 9.16], [-1.49, 3.48, 9.35], [-4.35, 4.75, 9.07], [-2.98, 5.84, 10.5], [-5.87, 7.07, 10.61], [-4.36, 3.55, 12.1], [-1.51, 2.25, 12.2], [-0.01, 8.29, 13.51], [2.9, 7.14, 13.53], [-5.85, 5.98, 13.55], [-4.43, 4.88, 14.87], [-7.29, 3.6, 14.95], [0.01, 7.17, 16.45], [-2.97, 8.44, 16.54], [-1.47, 2.42, 17.85], [-4.4, 3.57, 17.87], [-7.31, 4.72, 17.89], [-5.89, 5.83, 19.21], [-2.91, 7.1, 19.29], [-1.45, 3.54, 20.79], [-4.43, 2.26, 20.88], [-2.93, 8.29, 22.19], [-0.02, 7.14, 22.21], [-2.93, 5.98, 22.23], [-7.35, 4.88, 23.55], [-4.37, 3.6, 23.63], [-2.91, 7.17, 25.13], [-0.06, 8.44, 25.21], [-4.39, 2.42, 26.53], [-1.48, 3.57, 26.55], [-4.39, 4.72, 26.57], [-2.98, 5.81, 27.88], [-5.72, 7.12, 28.07], [-4.41, 3.64, 29.58], [-1.49, 2.37, 29.51], [0.02, 8.45, 30.88], [0.01, 0.05, 30.75], [-5.79, 6.14, 31.06], [-4.51, 5.03, 32.47], [-7.55, 3.75, 32.41], [1.52, 7.51, 52.08], [0.43, 1.47, 52.63], [-3.14, 3.6, 50.73], [-0.67, 2.49, 50.83], [0.22, 8.45, 50.56], [-1.12, 4.73, 50.85], [0.55, 2.04, 48.92], [-0.02, 4.34, 48.86], [-1.33, 0.74, 48.79], [1.99, 5.54, 48.78], [-1.68, 7.22, 46.9], [0.78, 6.08, 46.9], [-1.19, 4.89, 46.9], [0.34, 8.35, 46.9], [1.98, 5.53, 45.01], [-1.43, 0.7, 44.94], [0.03, 4.27, 44.99], [0.51, 1.96, 44.92], [-3.14, 3.65, 43.03], [-0.68, 2.51, 43.03], [-2.65, 1.32, 43.03], [-1.12, 4.78, 43.03], [0.52, 1.96, 41.14], [0.03, 4.27, 41.06], [-1.43, 0.7, 41.12], [1.97, 5.53, 41.05], [-1.68, 7.22, 39.16], [0.78, 6.08, 39.16], [-1.19, 4.89, 39.16], [0.34, 8.35, 39.16], [1.96, 5.42, 37.27], [1.62, 7.73, 37.31], [-0.09, 4.2, 37.19], [0.53, 1.93, 37.14], [-3.42, 2.95, 35.2], [-0.78, 2.2, 35.27], [0.31, 7.93, 35.4], [-1.48, 4.38, 35.18], [0.38, 1.52, 33.39], [1.62, 7.06, 33.7], [-8.21, 12.26, 52.08], [-9.3, 6.23, 52.63], [-12.86, 8.36, 50.73], [-10.39, 7.25, 50.83], [-9.51, 13.21, 50.56], [-10.84, 9.48, 50.85], [-9.18, 6.8, 48.92], [-9.74, 9.09, 48.86], [-11.05, 5.5, 48.79], [-7.74, 10.3, 48.78], [-11.41, 11.98, 46.9], [-8.95, 10.84, 46.9], [-10.92, 9.64, 46.9], [-9.39, 13.11, 46.9], [-7.75, 10.28, 45.01], [-11.16, 5.46, 44.94], [-9.7, 9.02, 44.99], [-9.21, 6.71, 44.92], [-12.86, 8.41, 43.03], [-10.41, 7.27, 43.03], [-12.38, 6.08, 43.03], [-10.85, 9.54, 43.03], [-9.21, 6.72, 41.14], [-9.7, 9.03, 41.06], [-11.16, 5.46, 41.12], [-7.75, 10.28, 41.05], [-11.41, 11.98, 39.16], [-8.95, 10.84, 39.16], [-10.92, 9.64, 39.16], [-9.39, 13.11, 39.16], [-7.7, 10.37, 37.27], [-11.0, 5.57, 37.25], [-9.73, 9.22, 37.26], [-9.13, 6.97, 37.31], [-12.83, 8.39, 35.29], [-10.25, 7.55, 35.38], [-12.11, 6.15, 35.25], [-10.96, 9.75, 35.37], [-8.84, 7.24, 33.62], [-10.64, 5.74, 33.61], [-3.34, 9.89, 52.08], [-4.44, 3.85, 52.63], [-8.0, 5.98, 50.73], [-5.53, 4.87, 50.83], [-4.65, 10.83, 50.56], [-5.98, 7.11, 50.85], [-4.31, 4.42, 48.92], [-4.88, 6.71, 48.86], [-6.19, 3.12, 48.79], [-2.87, 7.92, 48.78], [-6.54, 9.6, 46.9], [-4.08, 8.46, 46.9], [-6.06, 7.27, 46.9], [-4.52, 10.73, 46.9], [-2.89, 7.91, 45.01], [-6.3, 3.08, 44.94], [-4.83, 6.65, 44.99], [-4.35, 4.34, 44.92], [-8.0, 6.03, 43.03], [-5.54, 4.89, 43.03], [-7.51, 3.7, 43.03], [-5.98, 7.16, 43.03], [-4.35, 4.34, 41.14], [-4.84, 6.65, 41.06], [-6.29, 3.08, 41.12], [-2.89, 7.9, 41.05], [-6.54, 9.6, 39.16], [-4.08, 8.46, 39.16], [-6.06, 7.27, 39.16], [-4.52, 10.73, 39.16], [-2.85, 7.91, 37.28], [-6.4, 3.26, 37.17], [-4.87, 6.57, 37.19], [-4.38, 4.28, 36.93], [-7.72, 6.41, 35.59], [-5.46, 4.82, 34.95], [-7.66, 4.14, 35.39], [-5.62, 7.17, 35.06], [-2.37, 9.51, 33.9], [-3.74, 8.39, 35.22]], "relaxed_positions_A": [[-8.87, 7.34, 7.87], [-5.95, 8.42, 7.85], [-7.28, 9.61, 9.16], [-4.4, 10.61, 9.35], [-7.27, 11.88, 9.07], [-8.82, 5.84, 10.5], [-11.71, 7.07, 10.61], [-7.28, 10.68, 12.1], [-4.42, 9.38, 12.2], [-5.85, 8.29, 13.51], [-2.94, 7.14, 13.53], [-11.68, 5.98, 13.55], [-7.35, 12.01, 14.87], [-10.21, 10.74, 14.95], [-5.83, 7.17, 16.45], [-8.81, 8.44, 16.54], [-4.39, 9.55, 17.85], [-7.32, 10.7, 17.87], [-10.22, 11.85, 17.89], [-11.73, 5.83, 19.21], [-8.75, 7.1, 19.29], [-4.37, 10.67, 20.79], [-7.35, 9.39, 20.88], [-8.76, 8.29, 22.19], [-5.86, 7.14, 22.21], [-8.76, 5.98, 22.23], [-10.27, 12.01, 23.55], [-7.29, 10.74, 23.63], [-8.75, 7.17, 25.13], [-5.89, 8.44, 25.21], [-7.31, 9.55, 26.53], [-4.4, 10.7, 26.55], [-7.31, 11.85, 26.57], [-8.79, 5.82, 27.86], [-11.66, 7.14, 27.95], [-7.36, 10.54, 29.33], [-4.41, 9.42, 29.66], [-5.9, 8.35, 30.98], [-2.91, 7.46, 31.44], [-11.81, 5.92, 30.74], [-7.57, 11.66, 31.88], [-10.39, 10.71, 32.48], [-0.11, 0.2, 7.87], [-11.78, 8.42, 7.85], [-13.12, 9.61, 9.16], [-10.24, 10.61, 9.35], [1.49, 4.75, 9.07], [-11.74, 12.97, 10.5], [-0.03, 7.07, 10.61], [-13.12, 10.68, 12.1], [-10.26, 9.38, 12.2], [-11.68, 8.29, 13.51], [-8.78, 7.14, 13.53], [-0.01, 5.98, 13.55], [1.4, 4.88, 14.87], [-1.45, 3.6, 14.95], [-11.67, 7.17, 16.45], [-0.06, 1.31, 16.54], [-10.22, 9.55, 17.85], [1.44, 3.57, 17.87], [-1.47, 4.72, 17.89], [-0.06, 5.83, 19.21], [-11.67, 14.24, 19.29], [-10.21, 10.67, 20.79], [-13.19, 9.39, 20.88], [-0.01, 1.15, 22.19], [-11.7, 7.14, 22.21], [-11.68, 13.12, 22.23], [-1.51, 4.88, 23.55], [1.47, 3.6, 23.63], [0.01, 0.03, 25.13], [-11.73, 8.44, 25.21], [-13.14, 9.55, 26.53], [-10.24, 10.7, 26.55], [1.45, 4.72, 26.57], [-11.73, 12.97, 27.87], [-0.05, 7.15, 28.0], [-13.09, 10.75, 29.54], [-10.3, 9.41, 29.62], [-11.67, 8.23, 30.93], [-8.84, 6.98, 30.71], [-0.02, 6.18, 30.92], [1.38, 5.19, 32.37], [-1.49, 3.84, 32.26], [-3.03, 7.34, 7.87], [-0.11, 8.42, 7.85], [-4.36, 2.48, 9.16], [-1.49, 3.48, 9.35], [-4.35, 4.75, 9.07], [-2.98, 5.84, 10.5], [-5.87, 7.07, 10.61], [-4.36, 3.55, 12.1], [-1.51, 2.25, 12.2], [-0.01, 8.29, 13.51], [2.9, 7.14, 13.53], [-5.85, 5.98, 13.55], [-4.43, 4.88, 14.87], [-7.29, 3.6, 14.95], [0.01, 7.17, 16.45], [-2.97, 8.44, 16.54], [-1.47, 2.42, 17.85], [-4.4, 3.57, 17.87], [-7.31, 4.72, 17.89], [-5.89, 5.83, 19.21], [-2.91, 7.1, 19.29], [-1.45, 3.54, 20.79], [-4.43, 2.26, 20.88], [-2.93, 8.29, 22.19], [-0.02, 7.14, 22.21], [-2.93, 5.98, 22.23], [-7.35, 4.88, 23.55], [-4.37, 3.6, 23.63], [-2.91, 7.17, 25.13], [-0.06, 8.44, 25.21], [-4.39, 2.42, 26.53], [-1.48, 3.57, 26.55], [-4.39, 4.72, 26.57], [-2.97, 5.84, 27.89], [-5.74, 7.12, 28.04], [-4.4, 3.63, 29.55], [-1.51, 2.4, 29.56], [0.03, 8.43, 30.93], [-0.01, 0.03, 30.71], [-5.82, 6.1, 31.08], [-4.5, 5.03, 32.52], [-7.57, 3.71, 32.36], [1.52, 7.51, 52.11], [0.43, 1.47, 52.66], [-3.14, 3.6, 50.77], [-0.67, 2.49, 50.87], [0.22, 8.45, 50.6], [-1.12, 4.73, 50.89], [0.55, 2.04, 48.95], [-0.02, 4.34, 48.9], [-1.33, 0.74, 48.83], [1.99, 5.54, 48.82], [-1.68, 7.22, 46.94], [0.78, 6.08, 46.94], [-1.19, 4.89, 46.94], [0.34, 8.35, 46.94], [1.98, 5.53, 45.05], [-1.43, 0.7, 44.97], [0.03, 4.27, 45.03], [0.51, 1.96, 44.96], [-3.14, 3.65, 43.07], [-0.68, 2.52, 43.06], [-2.65, 1.32, 43.07], [-1.12, 4.78, 43.07], [0.52, 1.96, 41.17], [0.03, 4.27, 41.1], [-1.43, 0.7, 41.16], [1.97, 5.53, 41.09], [-1.68, 7.22, 39.2], [0.78, 6.08, 39.19], [-1.19, 4.89, 39.19], [0.34, 8.35, 39.2], [1.95, 5.42, 37.32], [1.6, 7.73, 37.33], [-0.09, 4.2, 37.2], [0.53, 1.93, 37.18], [-3.44, 2.91, 35.17], [-0.8, 2.19, 35.3], [0.31, 7.9, 35.43], [-1.47, 4.37, 35.22], [0.35, 1.47, 33.45], [1.56, 7.02, 33.73], [-8.21, 12.27, 52.11], [-9.3, 6.23, 52.66], [-12.86, 8.36, 50.77], [-10.39, 7.25, 50.87], [-9.51, 13.21, 50.6], [-10.84, 9.49, 50.89], [-9.18, 6.8, 48.95], [-9.74, 9.09, 48.9], [-11.05, 5.5, 48.83], [-7.74, 10.3, 48.82], [-11.41, 11.98, 46.94], [-8.95, 10.84, 46.94], [-10.92, 9.65, 46.94], [-9.39, 13.11, 46.94], [-7.75, 10.29, 45.05], [-11.16, 5.46, 44.97], [-9.7, 9.03, 45.03], [-9.21, 6.72, 44.96], [-12.86, 8.41, 43.07], [-10.41, 7.27, 43.06], [-12.38, 6.08, 43.07], [-10.85, 9.54, 43.07], [-9.21, 6.72, 41.17], [-9.7, 9.03, 41.1], [-11.16, 5.46, 41.16], [-7.75, 10.28, 41.09], [-11.41, 11.98, 39.2], [-8.95, 10.84, 39.19], [-10.92, 9.65, 39.19], [-9.39, 13.11, 39.2], [-7.69, 10.38, 37.31], [-11.0, 5.57, 37.27], [-9.72, 9.25, 37.29], [-9.14, 6.98, 37.34], [-12.84, 8.39, 35.3], [-10.27, 7.57, 35.4], [-12.12, 6.14, 35.29], [-10.97, 9.76, 35.41], [-8.86, 7.2, 33.67], [-10.65, 5.7, 33.66], [-3.34, 9.89, 52.11], [-4.44, 3.85, 52.66], [-8.0, 5.98, 50.77], [-5.53, 4.87, 50.87], [-4.65, 10.83, 50.6], [-5.98, 7.11, 50.89], [-4.31, 4.42, 48.95], [-4.88, 6.72, 48.9], [-6.19, 3.12, 48.83], [-2.87, 7.92, 48.82], [-6.54, 9.6, 46.94], [-4.08, 8.46, 46.94], [-6.06, 7.27, 46.94], [-4.52, 10.73, 46.94], [-2.89, 7.91, 45.05], [-6.3, 3.08, 44.97], [-4.83, 6.65, 45.03], [-4.35, 4.34, 44.96], [-8.0, 6.03, 43.07], [-5.54, 4.89, 43.06], [-7.51, 3.7, 43.07], [-5.98, 7.16, 43.07], [-4.35, 4.34, 41.17], [-4.84, 6.65, 41.1], [-6.29, 3.08, 41.16], [-2.89, 7.91, 41.09], [-6.54, 9.6, 39.2], [-4.08, 8.46, 39.19], [-6.06, 7.27, 39.19], [-4.52, 10.73, 39.2], [-2.86, 7.9, 37.33], [-6.43, 3.31, 37.18], [-4.8, 6.54, 37.17], [-4.38, 4.25, 36.96], [-7.72, 6.4, 35.6], [-5.47, 4.79, 34.94], [-7.68, 4.14, 35.4], [-5.63, 7.16, 35.1], [-2.38, 9.49, 33.91], [-3.73, 8.34, 35.2]], "largest_force_eV_per_A": 0.033}, "notes_on_the_results": {"warnings": ["Cu₃TaS₄'s bare levels, and so the dipole, are those of its partly filled plane, and may be far from a real surface's. So may the line-up, where the crystals hardly bond.", "The joined cell has rearranged, moving an atom of Cu in Cu₃TaS₄ by 2.6 Å, and another search could end elsewhere.", "Alone, the slab of Cu₃TaS₄ has rearranged, moving an atom of Cu by 2.9 Å. Its bare levels are that slab's, and the work is measured against it."]}, "run_times": ["structure search with the learned potential PET-MAD and D3 (246 atoms): 319 s on 16 vCPUs (Intel Xeon).", "r²SCAN+rVV10 potentials and edges of a bulk crystal in our DFT code, 2 runs (8 to 14 atoms): 8 to 9 s each on 16 vCPUs (AMD EPYC).", "HSE06 band edges of a bulk crystal in our DFT code, 2 runs (8 to 14 atoms): 15 to 17 s each on 16 vCPUs (AMD EPYC).", "r²SCAN+rVV10 relaxation of a slab in our DFT code, 3 runs (120 to 246 atoms): 165 to 1,677 s each on 16 vCPUs (AMD EPYC).", "r²SCAN+rVV10 single point of a slab in our DFT code (246 atoms): 507 s on 60 vCPUs (AMD EPYC).", "r²SCAN+rVV10 single point of a slab in our DFT code, 2 runs (120 to 126 atoms): 181 to 187 s each on 16 vCPUs (AMD EPYC)."]}